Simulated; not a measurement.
{"formula": "RbTlTeSe4", "space_group": "Cm", "property": "orbital make-up of the electronic states", "method": {"name": "r²SCAN+rVV10, with Löwdin's projections of the states", "program": "our DFT code", "known_error": "In our tests on 61 crystals, our DFT code and VASP agreed within 0.05 eV on a centre and 1 point on a share nine times in ten, but another choice of orbitals often changes a share by 10 to 60% of itself, and typically moves a centre by 0.1 eV, or by 0.3 for an early metal's d and 0.7 for a metal's p."}, "notes": ["Our DFT code projects the states on free atoms' orbitals, made orthogonal by Löwdin's method, and our own script averages over energy, so counts and shares are approximate.", "A shell's centre is the mean energy of the middle 80% of its filled states, over all its element's atoms, and its marks are the means around their 10% and 90% points. Its count includes its share of the bonds, so a formally empty shell has one too.", "Energies are from the valence-band top, and states are counted down to −17 eV. A shell may have gaps between its marks, so its centre is a mean and needn't be a level. Weight in a distant band can pull a mark far out, and the centre too.", "The shares of the highest filled and the lowest empty state are means over any states that are degenerate with them. Those within 0.3 eV can differ, since a flatter band nearby can outweigh that state.", "The rest of the states lies in shells that aren't named, such as most elements' outer s, or in no orbital, as between the atoms. Most metals' empty p shells aren't projected on, so their neighbours' counts and shares take in part of that weight.", "These states are calculated without spin–orbit coupling, which would split Rb 4p, Se 4p, Te 5p and Tl 6p.", "The remaining notes are on the crystal's structure and ground state.", "Without spin–orbit coupling, a narrow gap in r²SCAN+rVV10 of a compound of Sb, Te, Hg or Tl can be too wide as well as too narrow."], "structure": {"cell": {"a": 10.76, "b": 8.53, "c": 5.177, "beta": 116.24}, "sites": [["Rb", "2a", 0, 0, 0], ["Tl", "2a", 0.3589, 0, 0.6734], ["Te", "2a", 0.6719, 0, 0.3176], ["Se", "4b", 0.0795, 0.2661, 0.5787], ["Se", "4b", 0.2581, 0.2579, 0.0592]], "relaxed_in": "r²SCAN+rVV10", "starting_structure": "a guess, made by putting other elements into another crystal's structure, and relaxing or resizing it with learned potentials"}, "values": {"filled_shells": {"Rb 4p": {"electrons_per_atom": 6.0, "centre_eV": -10.73, "lower_mark_eV": -10.9, "upper_mark_eV": -10.5}, "Tl 6s": {"electrons_per_atom": 1.9, "centre_eV": -4.74, "lower_mark_eV": -5.8, "upper_mark_eV": -1.4}, "Tl 6p": {"electrons_per_atom": 1.0, "centre_eV": null, "lower_mark_eV": null, "upper_mark_eV": -0.7}, "Te 5s": {"electrons_per_atom": 1.9, "centre_eV": -10.76, "lower_mark_eV": -13.3, "upper_mark_eV": -4.8}, "Te 5p": {"electrons_per_atom": 3.7, "centre_eV": -2.88, "lower_mark_eV": -6.7, "upper_mark_eV": -1.0}, "Se 4p": {"electrons_per_atom": 4.4, "centre_eV": -2.62, "lower_mark_eV": -6.1, "upper_mark_eV": -0.5}}, "shares_within_0.3_eV_of_the_valence_band_top_percent": {"Se 4p": 84, "Te 5s": 3, "Tl 6p": 3, "Tl 6s": 3, "Te 5p": 3, "the rest": 3}, "shares_within_0.3_eV_of_the_conduction_band_bottom_percent": {"Se 4p": 63, "Tl 6p": 11, "Te 5p": 10, "Te 5s": 1, "the rest": 15}, "shares_of_the_highest_filled_state_percent": {"Se 4p": 99, "the rest": 1}, "shares_of_the_lowest_empty_state_percent": {"Se 4p": 60, "Te 5p": 12, "Tl 6p": 11, "Te 5s": 1, "the rest": 17}}, "ground_state": {"method": "r²SCAN+rVV10", "program": "our DFT code", "energy_above_hull_meV_per_atom": 3, "magnetic_order": "none"}, "notes_on_the_results": {"notes": ["Part of Tl 6p lies far down, among the s bands, which pull its lower mark down to −13.8 eV, and can pull its centre too, which comes out at −4.03 eV, so neither is given as a value.", "The highest energy at which Rb 4p holds most of the states is −10.51 eV, with no empty range between that and the next filled states."]}, "run_times": {"this_property": ["Our DFT code, r²SCAN+rVV10 single point with density of states (7 atoms, 175 k-points, 972-point k-mesh for the density of states): 30 s on 16 vCPUs (AMD EPYC)."]}}